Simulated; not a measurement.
{"property": "migration barrier, by several methods", "host": "GaP", "host_structure": "zinc-blende", "defect": "interstitial Cl", "charge": 1, "unpaired_electrons": 0, "definition": "The highest point of the lowest path that was found on which the guest can travel without end in at least one direction, counted from the defect's lowest form (a form is a relaxed local minimum), at a fixed charge and spin. As for diffusion in equilibrium, the path needn't pass through that form, though a guest that starts there has to get out of it first. The guest may take a host atom's site while that atom stays beside it (within 3.3 Å for the lowest form, unless the path has a lower one, and about 4.7 Å on the way, or 0.3 Å more in the larger cell). It leaves out the energy to form the defect, and any trapping at others. That path is r²SCAN's, for travel in all three dimensions. A rough first look in r²SCAN tried the charges +1 and −1. This one was taken as the lowest of those over part of the gap. It needn't be the stable one at a given Fermi level.", "in_every_method": "The structures are r²SCAN's, in fixed supercells on the host's r²SCAN lattice, and the other methods' values are at those. A method shares the doubts of those that it builds on. There is no zero-point, thermal or spin–orbit term, and the two functionals have no added dispersion term. The values are for supercells with no spin polarisation, and a state with opposite moments on two parts of the defect can be lower. A charged cell has a uniform background, and no correction, which would nearly cancel in a barrier.", "check_against_measurements": "The measured barriers were of guests and vacancies, mostly in silicon, all under 2.1 eV, and none of a halogen. RPA+ and CCSD(T) came no nearer than r²SCAN. The search can miss a lower form or path, which no later method would mend, and a measured barrier can include trapping or be along a harder direction.", "methods": [{"method": "r²SCAN", "program": "dft", "how": "Plane-wave PAW DFT, on the host's r²SCAN lattice, with the supercell fixed and all atoms free. Forms were relaxed from many starts and joined by climbing-image elastic bands, in r²SCAN at 420 eV, in 64 sites with 2×2×2 k-points. The search then went on from its low forms and hops in 216 sites with one mean-value k-point. In all it took 64 relaxations and 42 bands in r²SCAN. r²SCAN's barrier is from single points on the deciding structures, at 520 eV with 2×2×2 k-points. Those runs were made earlier, and aren't among the times below.", "known_error": "It missed 20 measured barriers in covalent semiconductors by 0.11 eV on average (at worst 0.75 too low).", "barrier_eV": 1.14}, {"method": "HSE06", "program": "dft", "how": "r²SCAN's value, plus the change from r²SCAN to HSE06 in self-consistent single points, in 64 sites at 520 eV with 2×2×2 k-points.", "known_error": "It missed 20 measured barriers in covalent semiconductors by 0.14 eV on average (at worst 0.76 too low).", "barrier_eV": 1.31}, {"method": "RPA+ on r²SCAN's orbitals", "program": "dft", "how": "r²SCAN's value, plus the change from r²SCAN to exact exchange with random-phase correlation and a local short-range correction, evaluated once on r²SCAN's orbitals. That is for the whole cell of 64 sites at 500 eV, without the cores' correlation, at the one k-point (½, ½, 0).", "known_error": "It missed 19 measured barriers in covalent semiconductors by 0.11 eV on average (at worst 0.78 too low). Another k-point moved its change by up to 0.24 eV in a test with a small gap, and by 0.03 or less in four others.", "barrier_eV": 1.26, "each_run_with_its_scf": ["16.9 minutes on 32 vCPUs, with 18 GiB", "14.9 minutes on 32 vCPUs, with 18 GiB"]}, {"method": "RPA+ on HSE06's orbitals", "program": "dft", "how": "HSE06's value, plus the change from HSE06 to exact exchange with random-phase correlation and a local short-range correction, evaluated once on HSE06's orbitals. That is for the whole cell of 64 sites at 500 eV, without the cores' correlation, at the one k-point (½, ½, 0).", "known_error": "It missed 20 measured barriers in covalent semiconductors by 0.11 eV on average (at worst 0.77 too low). Other k-points moved its change by up to 0.05 eV in five hops in Si and Ge.", "barrier_eV": 1.28, "each_run_with_its_scf": ["17.3 minutes on 32 vCPUs, with 23 GiB", "17.9 minutes on 32 vCPUs, with 24 GiB"]}, {"method": "CCSD(T) embedded in RPA+", "program": "dft", "how": "The value in RPA+ on HSE06's orbitals, plus the change when coupled cluster with singles, doubles and perturbative triples replaces it for 48 electrons on and around 1 Cl, 1 Ga and 4 P, in the same cell and at the same k-point. It keeps about 8 to 11 virtual natural orbitals for each occupied one, with an MP2 correction for more. The rest of the crystal stays in RPA+.", "known_error": "It missed 20 measured barriers in covalent semiconductors by 0.11 eV on average (at worst 0.73 too low). A larger region or more virtual orbitals moved it by up to 0.03 eV in five simple closed-shell hops.", "barrier_eV": 1.32, "each_run_with_its_scf_and_rpa": ["40.9 minutes on 32 vCPUs, with 37 GiB", "40.7 minutes on 32 vCPUs, with 37 GiB"]}], "warnings_in_those_runs": {"correlation_precision": "With these settings, the correlated method runs partly below double precision."}, "structures": {"about": "r²SCAN's places in the smaller cell, in Å, of the atoms near the change, at the minimum and then at the saddle, where like atoms are paired by nearness. The saddle needn't lie beside the minimum, so the arrows needn't show a single hop, and an atom's periodic image may be nearer to the guest than the place that is shown. A star marks CCSD(T)'s region.", "unit_cell_ang": [[5.451, 0.0, 0.0], [0.0, 5.451, 0.0], [0.0, 0.0, 5.451]], "supercell_ang": [[0.0, 0.0, 10.902], [10.902, 0.0, 0.0], [0.0, 10.902, 0.0]], "atoms": ["Cl* 0.00 0.00 0.00 → 0.38 -0.07 -0.38", "Ga* 0.84 -1.93 -0.84 → 0.38 -2.27 -0.38", "P* -1.46 0.33 1.45 → -1.29 0.14 1.28", "P* -1.00 -2.90 -1.82 → -1.11 -2.99 -1.87", "P* 1.81 -2.90 0.99 → 1.86 -2.99 1.10", "P* 1.95 -0.16 -1.96 → 2.04 0.14 -2.05", "Ga 0.34 1.46 2.58 → 0.33 1.35 2.45", "Ga -2.58 1.46 -0.35 → -2.45 1.35 -0.34", "Ga 3.11 1.24 -0.40 → 3.21 1.35 -0.43", "Ga 0.39 1.24 -3.11 → 0.42 1.35 -3.21", "P 1.71 2.60 0.99 → 1.74 2.60 0.98", "P -1.00 2.60 -1.72 → -0.98 2.60 -1.74", "Ga 0.40 -4.24 -3.16 → 0.40 -4.27 -3.17", "Ga 3.15 -4.24 -0.40 → 3.16 -4.27 -0.41"]}, "run_times": ["r²SCAN single point, in the DFT code, 2 runs (65 atoms): 17 to 21 s each on 16 vCPUs (AMD EPYC).", "HSE06 single point, in the DFT code, 2 runs (65 atoms): 96 to 97 s each on 16 vCPUs (AMD EPYC).", "RPA+ single point on r²SCAN's orbitals, in the DFT code, 2 runs (65 atoms): 895 to 1,018 s each on 32 vCPUs (AMD EPYC).", "RPA+ single point on HSE06's orbitals, in the DFT code, 2 runs (65 atoms): 1,038 to 1,077 s each on 32 vCPUs (AMD EPYC).", "CCSD(T) within RPA+ single point on HSE06's orbitals, in the DFT code, 2 runs (65 atoms): 2,445 to 2,455 s each on 32 vCPUs (AMD EPYC)."]}